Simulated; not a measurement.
{"series": "Reactions with N2H4 in the gas: protolysis, by its H–NH2NH, at a precursor's C2H5", "what_changes": "the precursor, which may be a fragment of one or the product of its earlier exchanges, and may never have been made", "about": "These values are gathered from the members' own records, and the series may have further members that aren't given here. A pair of members is compared in the methods that have both. The methods disagree on it if two put it in opposite orders, each by more than any stated margin, and it's otherwise too close to tell if one is within that margin. Signs are counted likewise. A percentage is null where the mean size is within the margin. Agreement between methods doesn't show that they're right.", "quantities": [{"quantity": "the reaction's enthalpy at 298 K, in kJ/mol", "methods_and_checks": ["Single points in def2-TZVPD in PySCF, on ωB97X-D3(BJ) structures (or in a few cases ωB97X-V's) that the learned potential OrbMol-v2 proposed, with harmonic thermal terms. Each is one reaction of free molecules in the gas, which was listed by rule, and the pair may react faster in another way. Against measurements on small molecules, ωB97M-V missed three of our five marks. Its reaction enthalpies are off by 7 kJ/mol on average (8%) in 27 cases with no transition metal, which passed, and by 20 (24%) in 14 with one, which missed. Its 16 rates of abstraction are off threefold on average, which passed. Its 12 other rates are off twentyfold, and their changes between like cases by 106%, which missed. The worst are its only two of transition metals: Ti(NMe2)4 with NH3 is ten million times too slow, for no known reason, and Fe(CO)4 with H2, which changes spin, 20,000 times too fast. Its 20 activation energies are off by 7 kJ/mol (42%), which missed. In that order CCSD(T), which lacks that Ti case, is off by 6%, 16%, elevenfold, eightfold and 21%. Four more cases have no calculated rate. Nearly all the rates are of silanes and germanes, and none is of Mo, W, Ru, Rh or Ir, nor of an exchange between centres, a silylation, an addition to an oxo or a transfer of O."], "members": [{"member": "Al(C2H5)3 + N2H4 → Al(NH2NH)(C2H5)2 + C2H6", "ωB97M-V": -113.0, "PW6B95-D3(BJ)": -117.4, "PBE0-D3(BJ)": -108.8, "r²SCAN-D4": -120.1}, {"member": "Ga(C2H5)3 + N2H4 → Ga(NH2NH)(C2H5)2 + C2H6", "ωB97M-V": -69.4, "PW6B95-D3(BJ)": -72.1, "PBE0-D3(BJ)": -67.6, "r²SCAN-D4": -74.8}, {"member": "Ru(C2H5)Cp(CO)2 + N2H4 → Ru(NH2NH)Cp(CO)2 + C2H6 (Cp is cyclopentadienyl, C5H5)", "note": "Its own record has doubts.", "ωB97M-V": 12.2, "PW6B95-D3(BJ)": 4.0, "PBE0-D3(BJ)": 6.8, "r²SCAN-D4": -8.9}, {"member": "Zn(C2H5)2 + N2H4 → Zn(NH2NH)(C2H5) + C2H6", "ωB97M-V": -45.3, "PW6B95-D3(BJ)": -46.0, "PBE0-D3(BJ)": -42.8, "r²SCAN-D4": -48.7}], "agreement": {"margin": 4.0, "all methods": {"on_each_member's_sign": {"agree": 3, "disagree": 1}, "on_each_pair's_order": {"agree": 6, "disagree": 0}}, "PW6B95-D3(BJ) against ωB97M-V": {"on_each_member's_sign": {"agree": 3, "disagree": 0, "too_close_to_tell": 1}, "on_each_pair's_order": {"agree": 6, "disagree": 0}, "mean_difference": -4.0, "mean_absolute_difference_as_percent_of_the_mean_size": 6.7, "mean_absolute_difference_in_changes_between_members_as_percent_of_their_mean_size": 6.1}, "PBE0-D3(BJ) against ωB97M-V": {"on_each_member's_sign": {"agree": 4, "disagree": 0}, "on_each_pair's_order": {"agree": 6, "disagree": 0}, "mean_difference": 0.775, "mean_absolute_difference_as_percent_of_the_mean_size": 5.8, "mean_absolute_difference_in_changes_between_members_as_percent_of_their_mean_size": 7.4}, "r²SCAN-D4 against ωB97M-V": {"on_each_member's_sign": {"agree": 3, "disagree": 1}, "on_each_pair's_order": {"agree": 6, "disagree": 0}, "mean_difference": -9.25, "mean_absolute_difference_as_percent_of_the_mean_size": 15.4, "mean_absolute_difference_in_changes_between_members_as_percent_of_their_mean_size": 13.7}}}, {"quantity": "the enthalpy of the fastest path's highest saddle over the free reactants at 298 K, in kJ/mol", "methods_and_checks": ["Single points in def2-TZVPD in PySCF, on ωB97X-D3(BJ) structures (or in a few cases ωB97X-V's) that the learned potential OrbMol-v2 proposed, with harmonic thermal terms. Each is one reaction of free molecules in the gas, which was listed by rule, and the pair may react faster in another way. Against measurements on small molecules, ωB97M-V missed three of our five marks. Its reaction enthalpies are off by 7 kJ/mol on average (8%) in 27 cases with no transition metal, which passed, and by 20 (24%) in 14 with one, which missed. Its 16 rates of abstraction are off threefold on average, which passed. Its 12 other rates are off twentyfold, and their changes between like cases by 106%, which missed. The worst are its only two of transition metals: Ti(NMe2)4 with NH3 is ten million times too slow, for no known reason, and Fe(CO)4 with H2, which changes spin, 20,000 times too fast. Its 20 activation energies are off by 7 kJ/mol (42%), which missed. In that order CCSD(T), which lacks that Ti case, is off by 6%, 16%, elevenfold, eightfold and 21%. Four more cases have no calculated rate. Nearly all the rates are of silanes and germanes, and none is of Mo, W, Ru, Rh or Ir, nor of an exchange between centres, a silylation, an addition to an oxo or a transfer of O."], "members": [{"member": "Al(C2H5)3 + N2H4 → Al(NH2NH)(C2H5)2 + C2H6", "ωB97M-V": 11.0, "PW6B95-D3(BJ)": 10.2, "PBE0-D3(BJ)": -1.5, "r²SCAN-D4": -9.6}, {"member": "Ga(C2H5)3 + N2H4 → Ga(NH2NH)(C2H5)2 + C2H6", "ωB97M-V": 60.2, "PW6B95-D3(BJ)": 59.7, "PBE0-D3(BJ)": 48.5, "r²SCAN-D4": 39.3}, {"member": "Zn(C2H5)2 + N2H4 → Zn(NH2NH)(C2H5) + C2H6", "ωB97M-V": 96.0, "PW6B95-D3(BJ)": 97.2, "PBE0-D3(BJ)": 85.4, "r²SCAN-D4": 77.0}], "agreement": {"margin": 4.0, "all methods": {"on_each_member's_sign": {"agree": 2, "disagree": 1}, "on_each_pair's_order": {"agree": 3, "disagree": 0}}, "PW6B95-D3(BJ) against ωB97M-V": {"on_each_member's_sign": {"agree": 3, "disagree": 0}, "on_each_pair's_order": {"agree": 3, "disagree": 0}, "mean_difference": -0.0333, "mean_absolute_difference_as_percent_of_the_mean_size": 1.5, "mean_absolute_difference_in_changes_between_members_as_percent_of_their_mean_size": 2.4}, "PBE0-D3(BJ) against ωB97M-V": {"on_each_member's_sign": {"agree": 2, "disagree": 0, "too_close_to_tell": 1}, "on_each_pair's_order": {"agree": 3, "disagree": 0}, "mean_difference": -11.6, "mean_absolute_difference_as_percent_of_the_mean_size": 20.8, "mean_absolute_difference_in_changes_between_members_as_percent_of_their_mean_size": 2.2}, "r²SCAN-D4 against ωB97M-V": {"on_each_member's_sign": {"agree": 2, "disagree": 1}, "on_each_pair's_order": {"agree": 3, "disagree": 0}, "mean_difference": -20.2, "mean_absolute_difference_as_percent_of_the_mean_size": 36.2, "mean_absolute_difference_in_changes_between_members_as_percent_of_their_mean_size": 2.2}}}]}